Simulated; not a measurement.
{"material": "P4/nmm AcOBr(001) on Fm-3m CoO(100)", "family": "junctions of semiconductors and insulators", "design": {"substrate": "CoO", "film": "AcOBr", "fit": 1}, "method": "Our DFT code. r²SCAN+rVV10 with PAW at 480 eV and a dipole correction, on two stoichiometric slabs that meet at one interface, in vacuum. A metal's slab is about 12 Å thick, and another's about 18 to 22 Å, or less in the densest crystals. The learned potential PET-MAD, with D3, thins the strained film, relaxes each slab's far face, and searches the placings of a few stored endings. It moves a magnetic metal, and some other magnets, only as a whole, and those thin as a usual metal does. For up to three pairs of endings, DFT then relaxes up to 6 Å on each side of the interface, with the rest of the film rigid, and the same atoms of each slab alone. The values are those of the pair with the highest work of separation less the cost of its two cuts, which is the potential's less what the bare slabs gain in DFT. Band edges are the unstrained bulk crystals' in HSE06, plus spin–orbit shifts from r²SCAN in VASP where an element is as heavy as Cu (in a magnet, only with Se, Br, Te or I). They are lined up by the atoms' potentials in each slab's middle, and followed to the interface along any field there. Where a metal's carriers enter r²SCAN's own bands, they are read just behind the relaxed atoms. The crystals were relaxed once beforehand in VASP's r²SCAN+rVV10, and PET-MAD ranked their faces.", "check_against_measurements": {"summary": "The valence offsets were compared with published measurements on 103 pairs, whatever face was measured, and the conduction offsets on 40, many of them derived from measured gaps. They were 0.91 and 0.93 eV off (root mean square). Half of the valence offsets were within 0.38 eV, but 19 missed by over 1 eV, and the worst by 3.9 eV. Sorted afterwards, those with a face that is said to be made neutral by a partly filled plane, or with a warning of a field, did no better than predicting no change, and those with a gap of over 6 eV were about 1.2 eV off. The work and the dipole are unchecked. About a fifth of the library was added after this comparison: most of its magnets, ordered alloys and semimetals, every crystal of over 24 atoms, and those with Pr, Nd or a noble gas.", "properties": {"valence offset": {"bar": "missed, with a mean error in a change of 0.92 eV, against a bar of 0.35 and 1.76 for predicting no change", "least_change_taken_as_resolved": "0.95 eV"}, "conduction offset": {"bar": "missed, with a mean error in a change of 0.70 eV, against a bar of 0.35 and 1.42 for predicting no change", "least_change_taken_as_resolved": "0.95 eV"}}}, "known_limit": "Our DFT code often warns that a k-mesh, which is shifted off Γ, lacks the crystal's symmetry. For 107 bulk crystals with that warning, the HSE06 gaps were within 0.1 eV of VASP's. Its effect on the slabs is untested.", "no_result": "The electrons did not reach self-consistency.", "run_times": ["structure search with the learned potential PET-MAD and D3 (124 atoms): 194 s on 16 vCPUs (AMD EPYC).", "r²SCAN+rVV10 potentials and edges of a bulk crystal in our DFT code (4 atoms): 25 s on 16 vCPUs (AMD EPYC).", "HSE06 band edges of a bulk crystal in our DFT code (4 atoms): 16 s on 16 vCPUs (Intel Xeon).", "r²SCAN+rVV10 potentials and edges of a bulk crystal in our DFT code (6 atoms): 6 s on 16 vCPUs (AMD EPYC).", "HSE06 band edges of a bulk crystal in our DFT code (6 atoms): 75 s on 16 vCPUs (AMD EPYC).", "r²SCAN+rVV10 relaxation of a slab in our DFT code (88 atoms): 316 s on 16 vCPUs (AMD EPYC).", "r²SCAN+rVV10 relaxation of a slab in our DFT code (36 atoms): 174 s on 16 vCPUs (Intel Xeon).", "r²SCAN+rVV10 single point of a slab in our DFT code (88 atoms): 172 s on 16 vCPUs (AMD EPYC).", "r²SCAN+rVV10 single point of a slab in our DFT code (36 atoms): 58 s on 16 vCPUs (Intel Xeon)."]}